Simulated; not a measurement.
{"series": "Wet etching by OH⁻, with no further water molecules: Si–OSiH₃, with OH or CH₃ on the centre", "what_changes": "the number of CH₃ groups on the centre", "about": "These values are gathered from the members' own records, and the series may have further members that aren't given here. A pair of members is compared in the methods that have both. The methods disagree on it if two put it in opposite orders, each by more than any stated margin, and it's otherwise too close to tell if one is within that margin. Signs are counted likewise. A percentage is null where the mean size is within the margin. Agreement between methods doesn't show that they're right.", "quantities": [{"quantity": "the free-energy barrier at 25 °C, in kJ/mol, as the largest rise from the separate reactants, their complex or an intermediate", "methods_and_checks": ["Each cluster is a free molecule, whose name gives the bond that breaks after a dash, or as atoms 1 and 2 of its SMILES, and one step's rate isn't a film's etch rate. The functionals' values are def2-TZVPD single points by PySCF 2.15.1, in SMD water unless another continuum is named, on B3LYP-D4's structures, which a learned potential proposed, and with B3LYP-D4's vibrations. Any CCSD(T) is Psi4 1.11's DLPNO, with MP2's correction to the basis limit and ωB97M-V's solvation. The separate reactants are the cluster alone, and the etchant with its waters, each at 1 mol/L but for water, which is pure. Every method's barrier is along the path whose top is the lowest found by ωB97M-V, though it may start from a minimum beside that path, and every method's highest free energy is on that same path, which needn't be the lowest by the other methods. These calculations missed their check against measurements. ωB97M-V's barriers are 13 kJ/mol (17%) off on average for molecules in water, and order 49 of 53 clearly different pairs rightly, but its differences are about as far off as the measured ones are large. Against films' etch rates it's 27 kJ/mol (30%) off for Si, Ge and their compounds, and 44 (54%) too low for metals' oxides. It orders only 24 of 35 clear pairs of films rightly, and wrongly makes nitride faster than silica in dilute HF, and Ge slower than Si in H₂O₂.", "The continuum alone hydrates a small ion too weakly, so with few waters the separate reactants lie too high, by tens of kJ/mol where there are none, and the levels above them are too low. The barrier can still be much higher, with so little water to carry a proton or hydrate the group that leaves.", "Water's own path also runs in such a bath, so a barrier above water's doesn't mean that this etchant slows the step."], "members": [{"member": "Si(OH)₃–OSiH₃", "note": "Associative.", "ωB97M-V": 52.8, "PBE0-D3(BJ)": 58.7, "r²SCAN-D4": 55.7, "LC-ωPBE-D3(BJ)": 57.8, "CCSD(T)": 56.8, "ωB97M-V in C-PCM": 48.6}, {"member": "Si(CH₃)(OH)₂–OSiH₃", "note": "Associative.", "ωB97M-V": 56.3, "PBE0-D3(BJ)": 62.3, "r²SCAN-D4": 60.1, "LC-ωPBE-D3(BJ)": 61.2, "CCSD(T)": 60.1, "ωB97M-V in C-PCM": 53.2}], "agreement": {"margin": 4.0, "all methods": {"on_each_member's_sign": {"agree": 2, "disagree": 0}, "on_each_pair's_order": {"agree": 0, "disagree": 0, "too_close_to_tell": 1}}, "PBE0-D3(BJ) against ωB97M-V": {"on_each_member's_sign": {"agree": 2, "disagree": 0}, "on_each_pair's_order": {"agree": 0, "disagree": 0, "too_close_to_tell": 1}, "mean_difference": 5.95, "mean_absolute_difference_as_percent_of_the_mean_size": 10.9, "mean_absolute_difference_in_changes_between_members_as_percent_of_their_mean_size": null}, "r²SCAN-D4 against ωB97M-V": {"on_each_member's_sign": {"agree": 2, "disagree": 0}, "on_each_pair's_order": {"agree": 0, "disagree": 0, "too_close_to_tell": 1}, "mean_difference": 3.35, "mean_absolute_difference_as_percent_of_the_mean_size": 6.1, "mean_absolute_difference_in_changes_between_members_as_percent_of_their_mean_size": null}, "LC-ωPBE-D3(BJ) against ωB97M-V": {"on_each_member's_sign": {"agree": 2, "disagree": 0}, "on_each_pair's_order": {"agree": 0, "disagree": 0, "too_close_to_tell": 1}, "mean_difference": 4.95, "mean_absolute_difference_as_percent_of_the_mean_size": 9.1, "mean_absolute_difference_in_changes_between_members_as_percent_of_their_mean_size": null}, "CCSD(T) against ωB97M-V": {"on_each_member's_sign": {"agree": 2, "disagree": 0}, "on_each_pair's_order": {"agree": 0, "disagree": 0, "too_close_to_tell": 1}, "mean_difference": 3.9, "mean_absolute_difference_as_percent_of_the_mean_size": 7.1, "mean_absolute_difference_in_changes_between_members_as_percent_of_their_mean_size": null}, "ωB97M-V in C-PCM against ωB97M-V": {"on_each_member's_sign": {"agree": 2, "disagree": 0}, "on_each_pair's_order": {"agree": 0, "disagree": 0, "too_close_to_tell": 1}, "mean_difference": -3.65, "mean_absolute_difference_as_percent_of_the_mean_size": 6.7, "mean_absolute_difference_in_changes_between_members_as_percent_of_their_mean_size": null}}}, {"quantity": "the path's highest free energy above the separate reactants at 25 °C, in kJ/mol", "methods_and_checks": ["Each cluster is a free molecule, whose name gives the bond that breaks after a dash, or as atoms 1 and 2 of its SMILES, and one step's rate isn't a film's etch rate. The functionals' values are def2-TZVPD single points by PySCF 2.15.1, in SMD water unless another continuum is named, on B3LYP-D4's structures, which a learned potential proposed, and with B3LYP-D4's vibrations. Any CCSD(T) is Psi4 1.11's DLPNO, with MP2's correction to the basis limit and ωB97M-V's solvation. The separate reactants are the cluster alone, and the etchant with its waters, each at 1 mol/L but for water, which is pure. Every method's barrier is along the path whose top is the lowest found by ωB97M-V, though it may start from a minimum beside that path, and every method's highest free energy is on that same path, which needn't be the lowest by the other methods. These calculations missed their check against measurements. ωB97M-V's barriers are 13 kJ/mol (17%) off on average for molecules in water, and order 49 of 53 clearly different pairs rightly, but its differences are about as far off as the measured ones are large. Against films' etch rates it's 27 kJ/mol (30%) off for Si, Ge and their compounds, and 44 (54%) too low for metals' oxides. It orders only 24 of 35 clear pairs of films rightly, and wrongly makes nitride faster than silica in dilute HF, and Ge slower than Si in H₂O₂.", "The continuum alone hydrates a small ion too weakly, so with few waters the separate reactants lie too high, by tens of kJ/mol where there are none, and the levels above them are too low. The barrier can still be much higher, with so little water to carry a proton or hydrate the group that leaves.", "Water's own path also runs in such a bath, so a barrier above water's doesn't mean that this etchant slows the step."], "members": [{"member": "Si(OH)₃–OSiH₃", "ωB97M-V": 0.4, "PBE0-D3(BJ)": 2.6, "r²SCAN-D4": -4.0, "LC-ωPBE-D3(BJ)": 7.1, "CCSD(T)": 4.1, "ωB97M-V in C-PCM": -22.9}, {"member": "Si(CH₃)(OH)₂–OSiH₃", "ωB97M-V": 9.4, "PBE0-D3(BJ)": 11.7, "r²SCAN-D4": 4.9, "LC-ωPBE-D3(BJ)": 16.3, "CCSD(T)": 12.3, "ωB97M-V in C-PCM": -13.0}], "agreement": {"margin": 4.0, "all methods": {"on_each_member's_sign": {"agree": 0, "disagree": 2}, "on_each_pair's_order": {"agree": 1, "disagree": 0}}, "PBE0-D3(BJ) against ωB97M-V": {"on_each_member's_sign": {"agree": 1, "disagree": 0, "too_close_to_tell": 1}, "on_each_pair's_order": {"agree": 1, "disagree": 0}, "mean_difference": 2.25, "mean_absolute_difference_as_percent_of_the_mean_size": 45.9, "mean_absolute_difference_in_changes_between_members_as_percent_of_their_mean_size": 1.1}, "r²SCAN-D4 against ωB97M-V": {"on_each_member's_sign": {"agree": 1, "disagree": 0, "too_close_to_tell": 1}, "on_each_pair's_order": {"agree": 1, "disagree": 0}, "mean_difference": -4.45, "mean_absolute_difference_as_percent_of_the_mean_size": 90.8, "mean_absolute_difference_in_changes_between_members_as_percent_of_their_mean_size": 1.1}, "LC-ωPBE-D3(BJ) against ωB97M-V": {"on_each_member's_sign": {"agree": 1, "disagree": 0, "too_close_to_tell": 1}, "on_each_pair's_order": {"agree": 1, "disagree": 0}, "mean_difference": 6.8, "mean_absolute_difference_as_percent_of_the_mean_size": 138.8, "mean_absolute_difference_in_changes_between_members_as_percent_of_their_mean_size": 2.2}, "CCSD(T) against ωB97M-V": {"on_each_member's_sign": {"agree": 1, "disagree": 0, "too_close_to_tell": 1}, "on_each_pair's_order": {"agree": 1, "disagree": 0}, "mean_difference": 3.3, "mean_absolute_difference_as_percent_of_the_mean_size": 67.3, "mean_absolute_difference_in_changes_between_members_as_percent_of_their_mean_size": 8.9}, "ωB97M-V in C-PCM against ωB97M-V": {"on_each_member's_sign": {"agree": 0, "disagree": 1, "too_close_to_tell": 1}, "on_each_pair's_order": {"agree": 1, "disagree": 0}, "mean_difference": -22.8, "mean_absolute_difference_as_percent_of_the_mean_size": 466.3, "mean_absolute_difference_in_changes_between_members_as_percent_of_their_mean_size": 10.0}}}]}